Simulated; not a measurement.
{"material": "Pm-3m BaZrO₃(110) on P2₁/m PbTi₃O₇(100)", "family": "junctions of semiconductors and insulators", "design": {"substrate": "PbTi3O7", "film": "BaZrO3", "fit": 1}, "method": "One abrupt interface between two stoichiometric slabs in vacuum, at 0 K, with the film strained to the substrate. Indices are on the axes of each space group's standard setting. Each crystal was relaxed beforehand in r²SCAN+rVV10 in VASP. The learned potential PET-MAD ranked its faces and endings, and with D3 chose the arrangement, and but for magnetic metals and some other magnets set the film's thinning and inner displacements and each slab's far face, which DFT holds as they are. r²SCAN+rVV10 in our DFT code (PAW, 480 eV, dipole correction) relaxed up to 6 Å on each side of the interface, and the same atoms of each slab alone, for up to three pairs of endings. The values are those of the pair with the highest work of separation less the cost of its two cuts, which is the potential's less what the bare slabs gain in DFT. Band edges are those of the unstrained bulk crystals in HSE06, plus any spin–orbit shift from r²SCAN in VASP, lined up by the atoms' potentials in each slab's middle, and followed to the interface along any field there.", "check_against_measurements": {"summary": "The valence offsets were compared with published measurements on 103 pairs, whatever face was measured, and the conduction offsets on 40, many of them derived from measured gaps. They were 0.91 and 0.93 eV off (root mean square). Half of the valence offsets were within 0.38 eV, but 19 missed by over 1 eV, and the worst by 3.9 eV. Sorted afterwards, those with a face that is said to be made neutral by a partly filled plane, or with a warning of a field, did no better than predicting no change, and those with a gap of over 6 eV were about 1.2 eV off. The work and the dipole are unchecked. About a fifth of the library was added after this comparison: most of its magnets, ordered alloys and semimetals, every crystal of over 24 atoms, and those with Pr, Nd or a noble gas.", "properties": {"valence offset": {"bar": "missed, with a mean error in a change of 0.92 eV, against a bar of 0.35 and 1.76 for predicting no change", "least_change_taken_as_resolved": "0.95 eV"}, "conduction offset": {"bar": "missed, with a mean error in a change of 0.70 eV, against a bar of 0.35 and 1.42 for predicting no change", "least_change_taken_as_resolved": "0.95 eV"}}}, "warnings": ["Nothing tests how far the two crystals would react in time, or whether this interface could be grown. Other faces, endings or oxygen contents can give very different values."], "caution": "Some of these results are doubtful; see the notes after them.", "substrate": {"formula": "PbTi3O7", "space_group": "P2_1/m", "lattice_lengths_A": [6.585, 3.808, 10.722], "face": "(100)", "cells_in_the_ending": 1, "outer_planes_before_relaxing": "PbO, O at 1.0 Å, TiO₂ at 1.6 Å, Ti at 2.0 Å (the cut goes through a plane of Pb₂O, and leaves it partly filled, with PbO)", "on_the_relaxed_bare_face": "each element's outermost atom lies at a depth of 0.0 Å for Pb, 0.3 Å for O and 1.8 Å for Ti", "hse06_gap_eV": 3.29, "r2scan_rvv10_gap_without_spin_orbit_coupling_eV": 2.32, "spin_orbit_coupling_included": true, "bare_ionisation_energy_eV": 5.73, "bare_electron_affinity_eV": 2.44}, "film": {"formula": "BaZrO3", "space_group": "Pm-3m", "lattice_lengths_A": [4.195, 4.195, 4.195], "face": "(110)", "cells_in_the_ending": 1, "outer_planes_before_relaxing": "O, BaZrO at 1.5 Å, O₂ at 3.0 Å (the cut goes through a plane of O₂, and leaves it partly filled, with O)", "on_the_relaxed_bare_face": "each element's outermost atom lies at a depth of 0.0 Å for O, 1.0 Å for Ba and 1.1 Å for Zr", "note": "The lattice lengths are the unstrained crystal's, and the bare levels the strained film's.", "hse06_gap_eV": 4.68, "r2scan_rvv10_gap_without_spin_orbit_coupling_eV": 3.74, "spin_orbit_coupling_included": true, "bare_ionisation_energy_eV": 6.96, "bare_electron_affinity_eV": 2.28}, "fit": "3 cells of BaZrO₃(110) on 2 of PbTi₃O₇(100), with [1-11] along [010], in 81.7 Å² and 237 atoms; the film is strained by +4.8% and +4.3% in the plane and −2.8% along its normal", "values": {"valence_offset_eV": -0.98, "conduction_offset_eV": 0.41, "work_of_separation_J_per_m2": 1.06, "shortest_distance_across_A": 1.84, "interface_dipole_eV": 0.25, "alignment": "straddling (type I), with the lower conduction edge in PbTi₃O₇ and the higher valence edge in PbTi₃O₇"}, "standard_errors": {}, "definitions": {"valence_offset_eV": "The film's valence edge less the substrate's.", "conduction_offset_eV": "The film's conduction edge less the substrate's.", "work_of_separation_J_per_m2": "The energy to part the interface into two relaxed slabs, with the film still strained.", "shortest_distance_across_A": "The shortest distance between an atom of the substrate and one of the film.", "interface_dipole_eV": "How far joining raises the film's levels against the substrate's, from where a common vacuum level puts them."}, "search": ["the learned potential PET-MAD, with D3's dispersion, relaxed 32 placings, and has a work of separation of 1.12 J/m² for this one", "PbTi₃O₇ ends, before relaxing and in one cell of its face, in PbO, O at 1.0 Å, TiO₂ at 1.6 Å, Ti at 2.0 Å (the cut goes through a plane of Pb₂O, and leaves it partly filled, with PbO)", "BaZrO₃ ends, before relaxing and in one cell of its face, in O, BaZrO at 1.5 Å, O₂ at 3.0 Å (the cut goes through a plane of O₂, and leaves it partly filled, with O)"], "other_endings": [], "bonding": "shortest distance across 1.84 Å (O–Ti, the film's atom first); contacts within 1.17 times their covalent radii and 0.7 Å of both atoms' shortest: O–Ti 1.2 per nm² at 1.84 Å, O–Pb 2.4 per nm² at 2.18–2.40 Å, Zr–O 1.2 per nm² at 2.49 Å, Ba–O 7.3 per nm² at 2.60–3.22 Å", "structure": {"cell_A": [[7.616, 0.0, 0.0], [0.0, 10.722, 0.0], [0.0, 0.0, 53.76]], "symbols": "Pb O O O Ti O Ti O O Ti O O Ti O O Ti O Ti O O O Pb Pb O O O Ti O Ti O O Ti O O Ti O O Ti O Ti O O O Pb Pb O O O Ti O Ti O O Ti O O Ti O O Ti O Ti O O O Pb Pb O O O Ti O Ti O O Ti O O Ti O O Ti O Ti O O O Pb Pb O O O Ti O Ti O O Ti O O Ti O O Ti O Ti O O O Pb Pb O O O Ti O Ti O O Ti O O Ti O O Ti O Ti O O O Pb O Ba Zr O O O Ba Zr O O O Ba Zr O O O Ba Zr O O O Ba Zr O O O Ba Zr O O O Ba Zr O O O Ba Zr O O O Ba Zr O O O Ba Zr O O O Ba Zr O O O Ba Zr O O O Ba Zr O O O Ba Zr O O O Ba Zr O O O Ba Zr O O O Ba Zr O O O Ba Zr O O O Ba Zr O O O Ba Zr O O O Ba Zr O O", "substrate_atoms": 132, "positions_from_the_learned_potential_A": [[2.68, 4.62, 6.98], [1.06, 6.36, 7.32], [0.9, 3.63, 7.98], [2.85, 0.63, 8.54], [2.87, 9.65, 8.78], [0.97, 9.14, 8.41], [0.98, 7.16, 8.87], [2.88, 7.55, 9.23], [0.95, 5.49, 9.86], [0.92, 3.53, 9.8], [2.83, 3.2, 9.94], [0.94, 1.58, 10.3], [2.84, 1.29, 10.44], [2.86, 9.93, 10.62], [0.96, 7.81, 11.17], [2.87, 8.14, 11.48], [2.86, 6.2, 11.82], [0.96, 5.78, 11.8], [0.94, 3.97, 11.83], [2.85, 1.45, 12.3], [2.86, 8.66, 13.16], [0.95, 0.26, 13.4], [2.86, 3.49, 13.49], [0.95, 5.81, 13.74], [0.95, 2.31, 14.53], [2.86, 10.49, 15.07], [2.86, 8.67, 15.1], [0.95, 8.26, 15.12], [0.95, 6.25, 15.45], [2.86, 6.67, 15.77], [0.95, 4.53, 16.27], [0.95, 2.54, 16.37], [2.86, 2.22, 16.54], [0.95, 0.59, 16.88], [2.86, 0.27, 17.04], [2.86, 9.01, 17.14], [0.95, 6.86, 17.64], [2.86, 7.28, 17.96], [2.86, 5.27, 18.29], [0.95, 4.86, 18.31], [0.95, 3.04, 18.34], [2.86, 0.5, 18.88], [2.86, 7.72, 19.68], [0.95, 10.04, 19.92], [2.86, 2.55, 20.01], [0.95, 4.88, 20.25], [0.96, 1.4, 21.04], [2.87, 9.56, 21.57], [2.84, 7.76, 21.63], [0.95, 7.34, 21.68], [0.95, 5.31, 21.96], [2.84, 5.73, 22.28], [0.94, 3.62, 22.81], [0.99, 1.7, 22.87], [2.86, 1.32, 23.01], [0.98, 10.38, 23.28], [2.87, 10.12, 23.56], [2.93, 8.07, 23.62], [0.9, 5.88, 24.32], [2.91, 6.3, 24.55], [2.92, 4.33, 24.98], [0.94, 3.91, 25.02], [0.92, 2.15, 24.84], [2.74, 10.23, 25.36], [3.03, 6.85, 26.18], [1.02, 8.56, 25.48], [6.48, 4.62, 6.98], [4.87, 6.36, 7.32], [4.71, 3.63, 7.98], [6.66, 0.63, 8.54], [6.68, 9.65, 8.78], [4.77, 9.14, 8.41], [4.79, 7.16, 8.87], [6.69, 7.55, 9.23], [4.76, 5.49, 9.86], [4.73, 3.53, 9.8], [6.64, 3.2, 9.94], [4.74, 1.58, 10.3], [6.65, 1.29, 10.44], [6.67, 9.93, 10.62], [4.77, 7.81, 11.17], [6.67, 8.14, 11.48], [6.67, 6.2, 11.82], [4.77, 5.78, 11.8], [4.75, 3.97, 11.83], [6.65, 1.45, 12.3], [6.66, 8.66, 13.16], [4.76, 0.26, 13.4], [6.66, 3.49, 13.49], [4.76, 5.81, 13.74], [4.76, 2.31, 14.53], [6.66, 10.49, 15.07], [6.66, 8.67, 15.1], [4.76, 8.26, 15.12], [4.76, 6.25, 15.45], [6.66, 6.67, 15.77], [4.76, 4.53, 16.27], [4.76, 2.54, 16.37], [6.66, 2.22, 16.54], [4.76, 0.59, 16.88], [6.66, 0.27, 17.04], [6.66, 9.01, 17.14], [4.76, 6.86, 17.64], [6.66, 7.28, 17.96], [6.66, 5.27, 18.29], [4.76, 4.86, 18.31], [4.76, 3.04, 18.34], [6.66, 0.5, 18.88], [6.66, 7.72, 19.68], [4.76, 10.04, 19.92], [6.66, 2.55, 20.01], [4.76, 4.88, 20.25], [4.76, 1.34, 21.04], [6.65, 9.53, 21.58], [6.68, 7.71, 21.63], [4.76, 7.32, 21.59], [4.75, 5.41, 21.91], [6.66, 5.73, 22.27], [4.77, 3.58, 22.71], [4.76, 1.55, 22.88], [6.69, 1.31, 22.99], [4.78, 10.38, 23.42], [6.74, 10.16, 23.44], [6.59, 8.03, 23.65], [4.76, 5.94, 24.11], [6.59, 6.36, 24.63], [6.51, 4.39, 25.1], [4.73, 3.82, 24.55], [4.74, 2.12, 24.78], [6.84, 10.21, 25.28], [6.47, 6.99, 26.34], [4.96, 9.14, 25.9], [0.73, 8.96, 46.78], [3.06, 7.9, 45.82], [7.1, 8.04, 45.67], [5.57, 9.69, 45.66], [5.4, 6.89, 44.55], [0.38, 8.7, 44.06], [5.71, 9.76, 42.81], [4.42, 6.17, 42.89], [3.08, 7.93, 42.88], [0.57, 8.84, 41.42], [5.65, 7.06, 41.42], [3.11, 7.95, 39.98], [6.92, 7.95, 39.98], [5.65, 9.74, 39.98], [5.65, 7.06, 38.54], [0.57, 8.84, 38.54], [5.65, 9.74, 37.09], [4.38, 6.16, 37.09], [3.11, 7.95, 37.09], [0.57, 8.84, 35.65], [5.65, 7.06, 35.65], [3.11, 7.95, 34.21], [6.92, 7.95, 34.21], [5.65, 9.74, 34.21], [5.65, 7.06, 32.77], [0.57, 8.84, 32.77], [5.6, 9.72, 31.34], [4.41, 6.17, 31.29], [3.13, 7.87, 31.33], [0.35, 8.72, 30.15], [5.54, 7.04, 29.71], [3.08, 8.01, 28.62], [7.12, 7.92, 28.53], [5.39, 9.76, 28.19], [0.82, 9.1, 27.59], [3.27, 5.38, 46.78], [5.6, 4.32, 45.82], [2.02, 4.47, 45.67], [0.5, 6.12, 45.66], [0.32, 3.31, 44.55], [2.92, 5.13, 44.06], [0.64, 6.19, 42.81], [6.96, 2.6, 42.89], [5.62, 4.36, 42.88], [3.11, 5.27, 41.42], [0.57, 3.48, 41.42], [5.65, 4.37, 39.98], [1.84, 4.37, 39.98], [0.57, 6.16, 39.98], [0.57, 3.48, 38.54], [3.11, 5.27, 38.54], [0.57, 6.16, 37.09], [6.92, 2.59, 37.09], [5.65, 4.37, 37.09], [3.11, 5.27, 35.65], [0.57, 3.48, 35.65], [5.65, 4.37, 34.21], [1.84, 4.37, 34.21], [0.57, 6.16, 34.21], [0.57, 3.48, 32.77], [3.11, 5.27, 32.77], [0.64, 6.25, 31.41], [6.9, 2.6, 31.35], [5.66, 4.34, 31.35], [3.18, 5.3, 29.74], [0.5, 3.5, 29.81], [5.99, 4.53, 28.04], [1.86, 4.26, 28.61], [0.61, 6.23, 28.67], [0.88, 3.94, 26.86], [5.8, 1.81, 46.78], [0.52, 0.75, 45.82], [4.56, 0.9, 45.67], [3.03, 2.55, 45.66], [2.86, 10.46, 44.55], [5.46, 1.56, 44.06], [3.18, 2.61, 42.81], [1.88, 9.75, 42.89], [0.54, 0.79, 42.88], [5.65, 1.69, 41.42], [3.11, 10.63, 41.42], [0.57, 0.8, 39.98], [4.38, 0.8, 39.98], [3.11, 2.59, 39.98], [3.11, 10.63, 38.54], [5.65, 1.69, 38.54], [3.11, 2.59, 37.09], [1.84, 9.74, 37.09], [0.57, 0.8, 37.09], [5.65, 1.69, 35.65], [3.11, 10.63, 35.65], [0.57, 0.8, 34.21], [4.38, 0.8, 34.21], [3.11, 2.59, 34.21], [3.11, 10.63, 32.77], [5.65, 1.69, 32.77], [3.15, 2.55, 31.38], [1.77, 9.87, 31.28], [0.59, 0.84, 31.44], [5.48, 1.52, 30.16], [3.02, 10.52, 29.8], [0.52, 1.01, 27.15], [4.56, 1.02, 28.51], [3.06, 2.59, 28.53], [5.8, 2.03, 27.46]], "relaxed_positions_A": [[2.68, 4.62, 6.98], [1.06, 6.36, 7.32], [0.9, 3.63, 7.98], [2.85, 0.63, 8.54], [2.87, 9.65, 8.78], [0.97, 9.14, 8.41], [0.98, 7.16, 8.87], [2.88, 7.55, 9.23], [0.95, 5.49, 9.86], [0.92, 3.53, 9.8], [2.83, 3.2, 9.94], [0.94, 1.58, 10.3], [2.84, 1.29, 10.44], [2.86, 9.93, 10.62], [0.96, 7.81, 11.17], [2.87, 8.14, 11.48], [2.86, 6.2, 11.82], [0.96, 5.78, 11.8], [0.94, 3.97, 11.83], [2.85, 1.45, 12.3], [2.86, 8.66, 13.16], [0.95, 0.26, 13.4], [2.86, 3.49, 13.49], [0.95, 5.81, 13.74], [0.95, 2.31, 14.53], [2.86, 10.49, 15.07], [2.86, 8.67, 15.1], [0.95, 8.26, 15.12], [0.95, 6.25, 15.45], [2.86, 6.67, 15.77], [0.95, 4.53, 16.27], [0.95, 2.54, 16.37], [2.86, 2.22, 16.54], [0.95, 0.59, 16.88], [2.86, 0.27, 17.04], [2.86, 9.01, 17.14], [0.95, 6.86, 17.64], [2.86, 7.28, 17.96], [2.86, 5.27, 18.29], [0.95, 4.86, 18.31], [0.95, 3.04, 18.34], [2.86, 0.5, 18.88], [2.86, 7.72, 19.68], [0.95, 10.04, 19.92], [2.86, 2.55, 20.01], [0.95, 4.88, 20.25], [0.96, 1.4, 21.04], [2.88, 9.55, 21.58], [2.84, 7.75, 21.64], [0.95, 7.32, 21.68], [0.95, 5.3, 21.97], [2.85, 5.71, 22.28], [0.94, 3.61, 22.81], [0.98, 1.69, 22.88], [2.86, 1.3, 23.01], [0.97, 10.38, 23.29], [2.86, 10.12, 23.55], [2.93, 8.05, 23.61], [0.91, 5.87, 24.31], [2.91, 6.29, 24.56], [2.91, 4.33, 24.96], [0.94, 3.9, 25.02], [0.91, 2.14, 24.85], [2.73, 10.21, 25.36], [3.03, 6.85, 26.19], [1.02, 8.56, 25.49], [6.48, 4.62, 6.98], [4.87, 6.36, 7.32], [4.71, 3.63, 7.98], [6.66, 0.63, 8.54], [6.68, 9.65, 8.78], [4.77, 9.14, 8.41], [4.79, 7.16, 8.87], [6.69, 7.55, 9.23], [4.76, 5.49, 9.86], [4.73, 3.53, 9.8], [6.64, 3.2, 9.94], [4.74, 1.58, 10.3], [6.65, 1.29, 10.44], [6.67, 9.93, 10.62], [4.77, 7.81, 11.17], [6.67, 8.14, 11.48], [6.67, 6.2, 11.82], [4.77, 5.78, 11.8], [4.75, 3.97, 11.83], [6.65, 1.45, 12.3], [6.66, 8.66, 13.16], [4.76, 0.26, 13.4], [6.66, 3.49, 13.49], [4.76, 5.81, 13.74], [4.76, 2.31, 14.53], [6.66, 10.49, 15.07], [6.66, 8.67, 15.1], [4.76, 8.26, 15.12], [4.76, 6.25, 15.45], [6.66, 6.67, 15.77], [4.76, 4.53, 16.27], [4.76, 2.54, 16.37], [6.66, 2.22, 16.54], [4.76, 0.59, 16.88], [6.66, 0.27, 17.04], [6.66, 9.01, 17.14], [4.76, 6.86, 17.64], [6.66, 7.28, 17.96], [6.66, 5.27, 18.29], [4.76, 4.86, 18.31], [4.76, 3.04, 18.34], [6.66, 0.5, 18.88], [6.66, 7.72, 19.68], [4.76, 10.04, 19.92], [6.66, 2.55, 20.01], [4.76, 4.88, 20.25], [4.76, 1.36, 21.04], [6.65, 9.53, 21.58], [6.67, 7.7, 21.64], [4.76, 7.31, 21.6], [4.75, 5.4, 21.92], [6.66, 5.71, 22.27], [4.78, 3.58, 22.73], [4.76, 1.56, 22.89], [6.68, 1.3, 22.98], [4.78, 10.38, 23.43], [6.73, 10.15, 23.45], [6.59, 8.02, 23.64], [4.77, 5.93, 24.12], [6.6, 6.34, 24.63], [6.52, 4.39, 25.09], [4.73, 3.82, 24.57], [4.74, 2.11, 24.79], [6.84, 10.19, 25.29], [6.46, 6.98, 26.33], [4.95, 9.12, 25.92], [0.73, 8.97, 46.79], [3.06, 7.9, 45.82], [7.1, 8.05, 45.67], [5.57, 9.7, 45.66], [5.4, 6.9, 44.55], [0.38, 8.71, 44.06], [5.71, 9.77, 42.82], [4.42, 6.18, 42.89], [3.08, 7.94, 42.88], [0.57, 8.85, 41.42], [5.65, 7.06, 41.42], [3.11, 7.96, 39.98], [6.92, 7.96, 39.98], [5.65, 9.74, 39.98], [5.65, 7.06, 38.54], [0.57, 8.85, 38.54], [5.65, 9.74, 37.1], [4.38, 6.17, 37.1], [3.11, 7.96, 37.1], [0.57, 8.85, 35.65], [5.65, 7.06, 35.65], [3.11, 7.96, 34.21], [6.92, 7.96, 34.21], [5.65, 9.74, 34.21], [5.65, 7.06, 32.77], [0.57, 8.85, 32.77], [5.6, 9.72, 31.34], [4.41, 6.17, 31.3], [3.13, 7.89, 31.35], [0.37, 8.71, 30.15], [5.54, 7.05, 29.71], [3.06, 8.02, 28.64], [7.11, 7.92, 28.54], [5.38, 9.75, 28.2], [0.81, 9.09, 27.59], [3.27, 5.39, 46.79], [5.6, 4.33, 45.82], [2.02, 4.48, 45.67], [0.49, 6.13, 45.66], [0.32, 3.32, 44.55], [2.92, 5.14, 44.06], [0.64, 6.2, 42.82], [6.96, 2.61, 42.89], [5.62, 4.37, 42.88], [3.11, 5.28, 41.42], [0.57, 3.49, 41.42], [5.65, 4.38, 39.98], [1.84, 4.38, 39.98], [0.57, 6.17, 39.98], [0.57, 3.49, 38.54], [3.11, 5.28, 38.54], [0.57, 6.17, 37.1], [6.92, 2.6, 37.1], [5.65, 4.38, 37.1], [3.11, 5.28, 35.65], [0.57, 3.49, 35.65], [5.65, 4.38, 34.21], [1.84, 4.38, 34.21], [0.57, 6.17, 34.21], [0.57, 3.49, 32.77], [3.11, 5.28, 32.77], [0.64, 6.26, 31.43], [6.91, 2.59, 31.35], [5.66, 4.36, 31.33], [3.19, 5.32, 29.74], [0.5, 3.5, 29.81], [5.98, 4.5, 28.1], [1.86, 4.27, 28.61], [0.6, 6.22, 28.67], [0.89, 3.95, 26.86], [5.8, 1.82, 46.79], [0.52, 0.76, 45.82], [4.56, 0.9, 45.67], [3.03, 2.56, 45.66], [2.86, 10.47, 44.55], [5.45, 1.57, 44.06], [3.17, 2.62, 42.82], [1.88, 9.76, 42.89], [0.54, 0.8, 42.88], [5.65, 1.7, 41.42], [3.11, 10.64, 41.42], [0.57, 0.81, 39.98], [4.38, 0.81, 39.98], [3.11, 2.6, 39.98], [3.11, 10.64, 38.54], [5.65, 1.7, 38.54], [3.11, 2.6, 37.1], [1.84, 9.74, 37.1], [0.57, 0.81, 37.1], [5.65, 1.7, 35.65], [3.11, 10.64, 35.65], [0.57, 0.81, 34.21], [4.38, 0.81, 34.21], [3.11, 2.6, 34.21], [3.11, 10.64, 32.77], [5.65, 1.7, 32.77], [3.14, 2.54, 31.39], [1.77, 9.87, 31.29], [0.58, 0.85, 31.44], [5.47, 1.54, 30.16], [3.01, 10.54, 29.8], [0.53, 1.0, 27.16], [4.55, 1.02, 28.52], [3.07, 2.61, 28.54], [5.81, 2.02, 27.48]], "largest_force_eV_per_A": 0.01}, "notes_on_the_results": {"warnings": ["PbTi₃O₇'s bare levels, and so the dipole, are those of its partly filled plane, and may be far from a real surface's. So may the line-up, where the crystals hardly bond.", "In the slab of BaZrO₃, the elements' potentials have shifted from the bulk's by amounts that differ by 0.48 eV, and their mean places its edges.", "BaZrO₃'s bare levels, and so the dipole, are those of its partly filled plane, and may be far from a real surface's. So may the line-up, where the crystals hardly bond.", "The joined cell has rearranged, moving an atom of O in BaZrO₃ by 2.6 Å, and another search could end elsewhere."]}, "run_times": ["structure search with the learned potential PET-MAD and D3 (237 atoms): 975 s on 16 vCPUs (AMD EPYC).", "r²SCAN+rVV10 potentials and edges of a bulk crystal in our DFT code, 2 runs (5 to 22 atoms): 5 to 18 s each on 16 vCPUs (AMD EPYC).", "HSE06 band edges of a bulk crystal in our DFT code (22 atoms): 10 s on 60 vCPUs (AMD EPYC).", "HSE06 band edges of a bulk crystal in our DFT code (5 atoms): 5 s on 16 vCPUs (AMD EPYC).", "r²SCAN+rVV10 relaxation of a slab in our DFT code, 3 runs (105 to 237 atoms): 72 to 738 s each on 16 vCPUs (AMD EPYC, Intel Xeon).", "r²SCAN+rVV10 single point of a slab in our DFT code, 3 runs (105 to 237 atoms): 71 to 732 s each on 16 vCPUs (AMD EPYC, Intel Xeon)."]}